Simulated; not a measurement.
{"material": "P6₃mc BeO(10-10) on P-3m1 BaMg₂P₂(10-11)", "family": "junctions of semiconductors and insulators", "design": {"substrate": "BaMg2P2", "film": "BeO", "fit": 1}, "method": "One abrupt interface between two stoichiometric slabs in vacuum, at 0 K, with the film strained to the substrate. Indices are on the axes of each space group's standard setting. Each crystal was relaxed beforehand in r²SCAN+rVV10 in VASP. The learned potential PET-MAD ranked its faces and endings, and with D3 chose the arrangement, and but for magnetic metals and some other magnets set the film's thinning and inner displacements and each slab's far face, which DFT holds as they are. r²SCAN+rVV10 in our DFT code (PAW, 480 eV, dipole correction) relaxed up to 6 Å on each side of the interface, and the same atoms of each slab alone, for up to three pairs of endings. The values are those of the pair with the highest work of separation less the cost of its two cuts, which is the potential's less what the bare slabs gain in DFT. Band edges are those of the unstrained bulk crystals in HSE06, plus any spin–orbit shift from r²SCAN in VASP, lined up by the atoms' potentials in each slab's middle, and followed to the interface along any field there.", "check_against_measurements": {"summary": "The valence offsets were compared with published measurements on 103 pairs, whatever face was measured, and the conduction offsets on 40, many of them derived from measured gaps. They were 0.91 and 0.93 eV off (root mean square). Half of the valence offsets were within 0.38 eV, but 19 missed by over 1 eV, and the worst by 3.9 eV. Sorted afterwards, those with a face that is said to be made neutral by a partly filled plane, or with a warning of a field, did no better than predicting no change, and those with a gap of over 6 eV were about 1.2 eV off. The work and the dipole are unchecked. About a fifth of the library was added after this comparison: most of its magnets, ordered alloys and semimetals, every crystal of over 24 atoms, and those with Pr, Nd or a noble gas.", "properties": {"valence offset": {"bar": "missed, with a mean error in a change of 0.92 eV, against a bar of 0.35 and 1.76 for predicting no change", "least_change_taken_as_resolved": "0.95 eV"}, "conduction offset": {"bar": "missed, with a mean error in a change of 0.70 eV, against a bar of 0.35 and 1.42 for predicting no change", "least_change_taken_as_resolved": "0.95 eV"}}}, "warnings": ["Nothing tests how far the two crystals would react in time, or whether this interface could be grown. Other faces, endings or oxygen contents can give very different values."], "substrate": {"formula": "BaMg2P2", "space_group": "P-3m1", "lattice_lengths_A": [4.35, 4.35, 7.578], "face": "(10-11)", "cells_in_the_ending": 1, "outer_planes_before_relaxing": "Mg, BaP at 0.9 Å, P at 1.2 Å, Mg at 2.0 Å", "on_the_relaxed_bare_face": "each element's outermost atom lies at a depth of 0.0 Å for Mg, 0.4 Å for P and 0.5 Å for Ba", "hse06_gap_eV": 1.76, "r2scan_rvv10_gap_without_spin_orbit_coupling_eV": 1.44, "spin_orbit_coupling_included": true, "bare_ionisation_energy_eV": 4.0, "bare_electron_affinity_eV": 2.25}, "film": {"formula": "BeO", "space_group": "P6_3mc", "lattice_lengths_A": [2.689, 2.689, 4.366], "face": "(10-10)", "cells_in_the_ending": 1, "outer_planes_before_relaxing": "BeO, BeO at 0.8 Å, BeO at 2.3 Å", "on_the_relaxed_bare_face": "each element's outermost atom lies at a depth of 0.0 Å for O and 0.2 Å for Be", "note": "The lattice lengths are the unstrained crystal's, and the bare levels the strained film's.", "hse06_gap_eV": 9.59, "r2scan_rvv10_gap_without_spin_orbit_coupling_eV": 8.51, "spin_orbit_coupling_included": false, "bare_ionisation_energy_eV": 8.51, "bare_electron_affinity_eV": -1.09}, "fit": "6 cells of BeO(10-10) on 2 of BaMg₂P₂(10-11), with [0001] along [1-210], in 73.6 Å² and 238 atoms; the film is strained by +4.9% and −0.4% in the plane and −1.2% along its normal", "values": {"valence_offset_eV": -4.25, "conduction_offset_eV": 3.58, "work_of_separation_J_per_m2": 0.6, "shortest_distance_across_A": 2.09, "interface_dipole_eV": 0.25, "alignment": "straddling (type I), with the lower conduction edge in BaMg₂P₂ and the higher valence edge in BaMg₂P₂"}, "standard_errors": {}, "definitions": {"valence_offset_eV": "The film's valence edge less the substrate's.", "conduction_offset_eV": "The film's conduction edge less the substrate's.", "work_of_separation_J_per_m2": "The energy to part the interface into two relaxed slabs, with the film still strained.", "shortest_distance_across_A": "The shortest distance between an atom of the substrate and one of the film.", "interface_dipole_eV": "How far joining raises the film's levels against the substrate's, from where a common vacuum level puts them."}, "search": ["the learned potential PET-MAD, with D3's dispersion, relaxed 32 placings, and has a work of separation of 0.76 J/m² for this one", "BaMg₂P₂ ends, before relaxing and in one cell of its face, in Mg, BaP at 0.9 Å, P at 1.2 Å, Mg at 2.0 Å", "BeO ends, before relaxing and in one cell of its face, in BeO, BeO at 0.8 Å, BeO at 2.3 Å"], "other_endings": [], "bonding": "shortest distance across 2.09 Å (O–Mg, the film's atom first); contacts within 1.17 times their covalent radii and 0.7 Å of both atoms' shortest: O–Mg 2.7 per nm² at 2.09–2.12 Å, Be–Mg 1.4 per nm² at 2.57 Å, O–Ba 2.7 per nm² at 2.77–2.91 Å, Be–Ba 2.7 per nm² at 3.22–3.35 Å", "structure": {"cell_A": [[4.35, 0.0, 0.0], [0.0, 16.926, 0.0], [0.0, 0.0, 51.2]], "symbols": "Mg P Ba P Mg Mg P Ba P Mg Mg P Ba P Mg Mg P Ba P Mg Mg P Ba P Mg Mg P Ba P Mg Mg P Ba P Mg Mg P Ba P Mg Mg P Ba P Mg Mg P Ba P Mg Mg P Ba P Mg Mg P Ba P Mg Mg P Ba P Mg Mg P Ba P Mg Be O Be O Be O Be O Be O Be O Be O Be O Be O Be O Be O Be O Be O Be O Be O Be O Be O Be O Be O Be O Be O Be O Be O Be O Be O Be O Be O Be O Be O Be O Be O Be O Be O Be O Be O Be O Be O Be O Be O Be O Be O Be O Be O Be O Be O Be O Be O Be O Be O Be O Be O Be O Be O Be O Be O Be O Be O Be O Be O Be O Be O Be O Be O Be O Be O Be O Be O Be O Be O Be O Be O Be O Be O Be O Be O Be O Be O Be O Be O Be O Be O Be O Be O Be O", "substrate_atoms": 70, "positions_from_the_learned_potential_A": [[0.0, 3.19, 6.6], [2.18, 4.41, 6.99], [0.0, 6.9, 7.1], [0.0, 0.82, 7.44], [2.18, 1.99, 8.27], [2.17, 4.85, 9.58], [4.35, 6.1, 10.33], [4.35, 0.07, 10.59], [2.17, 2.53, 10.8], [0.0, 3.76, 11.54], [4.35, 6.54, 12.97], [2.17, 7.78, 13.75], [2.17, 1.76, 13.94], [4.35, 4.2, 14.13], [2.17, 5.43, 14.92], [2.17, 8.22, 16.34], [2.17, 0.99, 17.13], [4.35, 3.43, 17.31], [2.17, 5.87, 17.5], [0.0, 7.11, 18.29], [2.17, 1.43, 19.71], [0.0, 2.67, 20.5], [2.17, 5.11, 20.69], [4.35, 7.55, 20.88], [0.0, 0.33, 21.66], [4.35, 3.11, 23.09], [2.18, 4.32, 23.8], [4.33, 6.79, 24.05], [0.08, 0.78, 24.3], [2.28, 2.02, 25.09], [2.27, 4.85, 26.34], [4.34, 6.02, 27.1], [0.22, 16.89, 27.69], [2.54, 2.55, 27.66], [0.36, 3.75, 28.25], [2.18, 11.65, 6.6], [0.0, 12.87, 6.99], [2.18, 15.36, 7.1], [2.18, 9.28, 7.44], [0.0, 10.45, 8.27], [0.0, 13.31, 9.58], [2.17, 14.56, 10.33], [2.17, 8.53, 10.59], [4.35, 10.99, 10.8], [2.17, 12.22, 11.54], [2.17, 15.0, 12.97], [0.0, 16.24, 13.75], [4.35, 10.22, 13.94], [2.17, 12.66, 14.13], [0.0, 13.9, 14.92], [4.35, 16.68, 16.34], [0.0, 9.45, 17.13], [2.17, 11.9, 17.31], [4.35, 14.34, 17.5], [2.17, 15.58, 18.29], [4.35, 9.89, 19.71], [2.17, 11.13, 20.5], [4.35, 13.57, 20.69], [2.17, 16.01, 20.88], [2.17, 8.79, 21.66], [2.17, 11.57, 23.09], [0.0, 12.83, 23.83], [2.2, 15.27, 24.15], [2.1, 9.23, 24.21], [4.26, 10.45, 24.99], [4.21, 13.26, 26.4], [2.26, 14.48, 27.4], [1.92, 8.42, 27.5], [3.97, 10.88, 27.46], [1.74, 12.03, 28.15], [0.43, 13.26, 44.41], [3.29, 13.26, 44.6], [2.75, 11.85, 44.01], [1.09, 11.85, 43.98], [0.55, 11.85, 42.35], [3.26, 11.85, 42.36], [2.74, 13.26, 41.64], [1.08, 13.26, 41.66], [0.55, 13.26, 40.1], [3.26, 13.26, 40.08], [2.73, 11.85, 39.33], [1.08, 11.84, 39.36], [0.55, 11.85, 37.8], [3.26, 11.85, 37.78], [2.73, 13.26, 37.03], [1.08, 13.26, 37.06], [0.55, 13.26, 35.5], [3.26, 13.26, 35.48], [2.73, 11.85, 34.74], [1.08, 11.84, 34.76], [0.58, 11.86, 33.21], [3.28, 11.86, 33.17], [2.76, 10.44, 32.54], [1.13, 10.44, 32.46], [0.6, 13.3, 30.87], [3.3, 13.27, 30.84], [2.75, 11.84, 30.53], [1.25, 11.85, 30.18], [0.43, 16.08, 44.41], [3.29, 16.08, 44.6], [2.75, 14.67, 44.01], [1.09, 14.67, 43.98], [0.55, 14.67, 42.35], [3.26, 14.67, 42.36], [2.74, 16.08, 41.64], [1.08, 16.08, 41.66], [0.55, 16.08, 40.1], [3.26, 16.08, 40.08], [2.73, 14.67, 39.33], [1.08, 14.67, 39.36], [0.55, 14.67, 37.8], [3.26, 14.67, 37.78], [2.73, 16.08, 37.03], [1.08, 16.08, 37.06], [0.55, 16.08, 35.5], [3.26, 16.08, 35.48], [2.73, 14.67, 34.74], [1.08, 14.67, 34.76], [0.56, 14.67, 33.21], [3.26, 14.68, 33.16], [2.73, 13.3, 32.46], [1.1, 13.25, 32.47], [0.53, 16.06, 30.9], [3.21, 16.09, 30.78], [2.58, 14.66, 30.09], [1.06, 14.69, 30.27], [0.43, 1.97, 44.41], [3.29, 1.97, 44.6], [2.75, 0.56, 44.01], [1.09, 0.56, 43.98], [0.55, 0.56, 42.35], [3.26, 0.56, 42.36], [2.74, 1.97, 41.64], [1.08, 1.97, 41.66], [0.55, 1.97, 40.1], [3.26, 1.97, 40.08], [2.73, 0.56, 39.33], [1.08, 0.56, 39.36], [0.55, 0.56, 37.8], [3.26, 0.56, 37.78], [2.73, 1.98, 37.03], [1.08, 1.97, 37.06], [0.55, 1.97, 35.5], [3.26, 1.97, 35.48], [2.73, 0.56, 34.74], [1.08, 0.56, 34.76], [0.54, 0.56, 33.22], [3.24, 0.56, 33.15], [2.7, 16.07, 32.46], [1.06, 16.09, 32.48], [0.49, 1.98, 30.88], [3.18, 1.97, 30.87], [2.53, 0.58, 30.46], [1.03, 0.56, 30.21], [0.43, 4.8, 44.41], [3.29, 4.8, 44.6], [2.75, 3.39, 44.01], [1.09, 3.38, 43.98], [0.55, 3.38, 42.35], [3.26, 3.38, 42.36], [2.74, 4.79, 41.64], [1.08, 4.79, 41.66], [0.55, 4.8, 40.1], [3.26, 4.79, 40.08], [2.73, 3.39, 39.33], [1.08, 3.38, 39.36], [0.55, 3.38, 37.8], [3.26, 3.38, 37.78], [2.73, 4.8, 37.03], [1.08, 4.79, 37.06], [0.55, 4.8, 35.5], [3.26, 4.79, 35.48], [2.73, 3.39, 34.74], [1.08, 3.38, 34.76], [0.55, 3.38, 33.22], [3.25, 3.38, 33.17], [2.69, 1.99, 32.48], [1.05, 1.98, 32.46], [0.55, 4.82, 30.9], [3.24, 4.75, 30.81], [2.56, 3.31, 30.14], [0.99, 3.41, 30.19], [0.43, 7.62, 44.41], [3.29, 7.62, 44.6], [2.75, 6.21, 44.01], [1.09, 6.21, 43.98], [0.55, 6.21, 42.35], [3.26, 6.21, 42.36], [2.74, 7.62, 41.64], [1.08, 7.61, 41.66], [0.55, 7.62, 40.1], [3.26, 7.61, 40.08], [2.73, 6.21, 39.33], [1.08, 6.2, 39.36], [0.55, 6.21, 37.8], [3.26, 6.2, 37.78], [2.73, 7.62, 37.03], [1.08, 7.61, 37.06], [0.55, 7.62, 35.5], [3.26, 7.61, 35.48], [2.73, 6.21, 34.74], [1.08, 6.2, 34.76], [0.57, 6.2, 33.21], [3.26, 6.19, 33.15], [2.71, 4.76, 32.45], [1.07, 4.79, 32.47], [0.63, 7.6, 30.87], [3.32, 7.61, 30.85], [2.66, 6.17, 30.4], [1.15, 6.21, 30.26], [0.43, 10.44, 44.41], [3.29, 10.44, 44.6], [2.75, 9.03, 44.01], [1.09, 9.03, 43.98], [0.55, 9.03, 42.35], [3.26, 9.03, 42.36], [2.74, 10.44, 41.64], [1.08, 10.44, 41.66], [0.55, 10.44, 40.1], [3.26, 10.44, 40.08], [2.73, 9.03, 39.33], [1.08, 9.02, 39.36], [0.55, 9.03, 37.8], [3.26, 9.02, 37.78], [2.73, 10.44, 37.03], [1.08, 10.43, 37.06], [0.55, 10.44, 35.5], [3.26, 10.44, 35.48], [2.73, 9.03, 34.74], [1.08, 9.02, 34.76], [0.59, 9.02, 33.21], [3.28, 9.02, 33.17], [2.74, 7.59, 32.51], [1.11, 7.62, 32.48], [0.67, 10.43, 30.84], [3.36, 10.43, 30.93], [2.7, 9.04, 30.56], [1.23, 9.02, 30.21]], "relaxed_positions_A": [[0.0, 3.19, 6.6], [2.18, 4.41, 6.99], [0.0, 6.9, 7.1], [0.0, 0.82, 7.44], [2.18, 1.99, 8.27], [2.17, 4.85, 9.58], [4.35, 6.1, 10.33], [4.35, 0.07, 10.59], [2.17, 2.53, 10.8], [0.0, 3.76, 11.54], [4.35, 6.54, 12.97], [2.17, 7.78, 13.75], [2.17, 1.76, 13.94], [4.35, 4.2, 14.13], [2.17, 5.43, 14.92], [2.17, 8.22, 16.34], [2.17, 0.99, 17.13], [4.35, 3.43, 17.31], [2.17, 5.87, 17.5], [0.0, 7.11, 18.29], [2.17, 1.43, 19.71], [0.0, 2.67, 20.5], [2.17, 5.11, 20.69], [4.35, 7.55, 20.88], [0.0, 0.33, 21.66], [4.35, 3.11, 23.09], [2.17, 4.32, 23.83], [4.32, 6.79, 24.04], [0.07, 0.76, 24.33], [2.27, 2.02, 25.08], [2.26, 4.85, 26.35], [4.3, 6.03, 27.16], [0.23, 16.9, 27.65], [2.55, 2.53, 27.7], [0.36, 3.74, 28.24], [2.18, 11.65, 6.6], [0.0, 12.87, 6.99], [2.18, 15.36, 7.1], [2.18, 9.28, 7.44], [0.0, 10.45, 8.27], [0.0, 13.31, 9.58], [2.17, 14.56, 10.33], [2.17, 8.53, 10.59], [4.35, 10.99, 10.8], [2.17, 12.22, 11.54], [2.17, 15.0, 12.97], [0.0, 16.24, 13.75], [4.35, 10.22, 13.94], [2.17, 12.66, 14.13], [0.0, 13.9, 14.92], [4.35, 16.68, 16.34], [0.0, 9.45, 17.13], [2.17, 11.9, 17.31], [4.35, 14.34, 17.5], [2.17, 15.58, 18.29], [4.35, 9.89, 19.71], [2.17, 11.13, 20.5], [4.35, 13.57, 20.69], [2.17, 16.01, 20.88], [2.17, 8.79, 21.66], [2.17, 11.57, 23.09], [0.01, 12.83, 23.86], [2.2, 15.28, 24.12], [2.09, 9.22, 24.24], [4.24, 10.45, 25.0], [4.2, 13.27, 26.41], [2.29, 14.5, 27.44], [1.92, 8.42, 27.46], [3.94, 10.89, 27.52], [1.73, 12.05, 28.13], [0.45, 13.28, 44.41], [3.3, 13.28, 44.6], [2.77, 11.87, 44.01], [1.1, 11.87, 43.98], [0.56, 11.87, 42.35], [3.28, 11.87, 42.36], [2.76, 13.28, 41.64], [1.1, 13.28, 41.66], [0.57, 13.28, 40.1], [3.27, 13.28, 40.08], [2.74, 11.87, 39.34], [1.1, 11.87, 39.36], [0.57, 11.87, 37.8], [3.27, 11.87, 37.78], [2.74, 13.28, 37.04], [1.1, 13.28, 37.06], [0.57, 13.28, 35.5], [3.27, 13.28, 35.48], [2.74, 11.87, 34.74], [1.1, 11.87, 34.76], [0.6, 11.88, 33.19], [3.29, 11.88, 33.18], [2.78, 10.47, 32.52], [1.15, 10.46, 32.47], [0.61, 13.32, 30.85], [3.31, 13.28, 30.85], [2.78, 11.85, 30.47], [1.27, 11.88, 30.19], [0.45, 16.1, 44.41], [3.3, 16.1, 44.6], [2.77, 14.69, 44.01], [1.1, 14.69, 43.98], [0.56, 14.69, 42.35], [3.28, 14.69, 42.36], [2.76, 16.1, 41.64], [1.1, 16.1, 41.66], [0.57, 16.1, 40.1], [3.27, 16.1, 40.08], [2.74, 14.69, 39.34], [1.1, 14.69, 39.36], [0.57, 14.69, 37.8], [3.27, 14.69, 37.78], [2.74, 16.1, 37.04], [1.1, 16.1, 37.06], [0.57, 16.1, 35.5], [3.27, 16.1, 35.48], [2.74, 14.69, 34.74], [1.1, 14.69, 34.76], [0.58, 14.69, 33.19], [3.27, 14.7, 33.17], [2.75, 13.32, 32.44], [1.11, 13.27, 32.48], [0.53, 16.08, 30.88], [3.22, 16.12, 30.79], [2.59, 14.69, 30.04], [1.06, 14.72, 30.28], [0.45, 2.0, 44.41], [3.3, 2.0, 44.6], [2.77, 0.59, 44.01], [1.1, 0.58, 43.98], [0.56, 0.58, 42.35], [3.28, 0.58, 42.36], [2.76, 1.99, 41.64], [1.1, 1.99, 41.66], [0.57, 2.0, 40.1], [3.27, 1.99, 40.08], [2.74, 0.59, 39.34], [1.1, 0.58, 39.36], [0.57, 0.58, 37.8], [3.27, 0.58, 37.78], [2.74, 2.0, 37.04], [1.1, 1.99, 37.06], [0.57, 2.0, 35.5], [3.27, 1.99, 35.48], [2.74, 0.59, 34.74], [1.1, 0.58, 34.76], [0.56, 0.58, 33.2], [3.25, 0.58, 33.17], [2.71, 16.08, 32.43], [1.07, 16.11, 32.49], [0.5, 2.0, 30.87], [3.19, 1.99, 30.89], [2.54, 0.6, 30.41], [1.03, 0.59, 30.22], [0.45, 4.82, 44.41], [3.3, 4.82, 44.6], [2.77, 3.41, 44.01], [1.1, 3.41, 43.98], [0.56, 3.41, 42.35], [3.28, 3.41, 42.36], [2.76, 4.82, 41.64], [1.1, 4.82, 41.66], [0.57, 4.82, 40.1], [3.27, 4.81, 40.08], [2.74, 3.41, 39.34], [1.1, 3.4, 39.36], [0.57, 3.41, 37.8], [3.27, 3.4, 37.78], [2.74, 4.82, 37.04], [1.1, 4.81, 37.06], [0.57, 4.82, 35.5], [3.27, 4.81, 35.48], [2.74, 3.41, 34.74], [1.1, 3.4, 34.76], [0.56, 3.4, 33.2], [3.26, 3.4, 33.18], [2.7, 2.01, 32.47], [1.06, 2.0, 32.47], [0.57, 4.84, 30.88], [3.25, 4.78, 30.82], [2.56, 3.32, 30.11], [1.0, 3.43, 30.2], [0.45, 7.64, 44.41], [3.3, 7.64, 44.6], [2.77, 6.23, 44.01], [1.1, 6.23, 43.98], [0.56, 6.23, 42.35], [3.28, 6.23, 42.36], [2.76, 7.64, 41.64], [1.1, 7.64, 41.66], [0.57, 7.64, 40.1], [3.27, 7.64, 40.08], [2.74, 6.23, 39.34], [1.1, 6.22, 39.36], [0.57, 6.23, 37.8], [3.27, 6.23, 37.78], [2.74, 7.64, 37.04], [1.1, 7.63, 37.06], [0.57, 7.64, 35.5], [3.27, 7.64, 35.48], [2.74, 6.23, 34.74], [1.1, 6.22, 34.76], [0.59, 6.22, 33.2], [3.28, 6.21, 33.17], [2.73, 4.78, 32.43], [1.09, 4.81, 32.48], [0.65, 7.62, 30.85], [3.34, 7.63, 30.86], [2.69, 6.19, 30.34], [1.18, 6.23, 30.28], [0.45, 10.46, 44.41], [3.3, 10.46, 44.6], [2.77, 9.05, 44.01], [1.1, 9.05, 43.98], [0.56, 9.05, 42.35], [3.28, 9.05, 42.36], [2.76, 10.46, 41.64], [1.1, 10.46, 41.66], [0.57, 10.46, 40.1], [3.27, 10.46, 40.08], [2.74, 9.05, 39.34], [1.1, 9.04, 39.36], [0.57, 9.05, 37.8], [3.27, 9.05, 37.78], [2.74, 10.46, 37.04], [1.1, 10.46, 37.06], [0.57, 10.46, 35.5], [3.27, 10.46, 35.48], [2.74, 9.05, 34.74], [1.1, 9.04, 34.76], [0.6, 9.05, 33.2], [3.29, 9.04, 33.19], [2.76, 7.61, 32.49], [1.12, 7.64, 32.49], [0.68, 10.45, 30.82], [3.37, 10.45, 30.94], [2.73, 9.06, 30.5], [1.24, 9.04, 30.22]], "largest_force_eV_per_A": 0.037}, "run_times": ["structure search with the learned potential PET-MAD and D3 (238 atoms): 600 s on 16 vCPUs (AMD EPYC).", "r²SCAN+rVV10 potentials and edges of a bulk crystal in our DFT code, 2 runs (4 to 5 atoms): 3 to 4 s each on 16 vCPUs (AMD EPYC).", "HSE06 band edges of a bulk crystal in our DFT code, 2 runs (4 to 5 atoms): 4 to 8 s each on 16 vCPUs (AMD EPYC).", "r²SCAN+rVV10 relaxation of a slab in our DFT code, 3 runs (70 to 238 atoms): 36 to 679 s each on 16 vCPUs (AMD EPYC, Intel Xeon).", "r²SCAN+rVV10 single point of a slab in our DFT code, 3 runs (70 to 238 atoms): 40 to 446 s each on 16 vCPUs (AMD EPYC)."]}